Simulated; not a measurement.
{"film": "amorphous In–Hf oxide (In:Hf = 5:1)", "defect": "one H in an oxygen vacancy", "series": "Single H atoms in oxygen vacancies in amorphous In–Hf oxide (In:Hf = 5:1), from site to site", "method": "Plane-wave PAW DFT in our DFT code, at the one k-point (¼, ¼, ¼) and at the film's own fixed lattice. r²SCAN found the structures, with the middle of a smooth cutoff at 330 eV in the searches and then at 540 eV. HSE06, DD-PBE0 and HISS are single points at those structures, at 510 eV. DD-PBE0 has 1/ε∞ = 0.243 of exact exchange, by the film's calculated ε∞, and HISS is a double range-separated hybrid. An even number of electrons was relaxed without spin, and then tested for a lower magnetic state in r²SCAN, but in the hybrids only at saddles with a narrow gap. \"HSE06, relaxed\" is no single point, but has each structure converged again in HSE06. At each charge DFT relaxed starting structures about the site, and for a full shell that stayed there a learned potential proposed more. The lowest form at the site was taken, which needn't be the lowest in the cell. Where hops were searched, it then settled, step by step, into any lower minimum that it reaches with its electrons kept, either over less than 0.2 eV or, if that minimum is no hop away, by a way no higher than its lowest hop. Values are for the settled form unless they say otherwise. Only forms with the H on metal were searched, and a hydroxyl beside trapped electrons may lie lower, as one did by 1.1 eV in r²SCAN in a cell of amorphous SnO₂. Further electrons count as the defect's if a metal within 4.2 Å of the H has a good share of them, so their trap may be a new bond beside it. Some starts at −1 moved metals, an O or the H by 1 to 3 Å to make room for one, and how fast such a form arises is unknown. The learned potential followed up only the first round of those starts, and only where that gave a new or lower form. A hop moves an O or H by over 1.5 Å to another site, or changes what an H is bonded to. It keeps any trapped electrons at every minimum and saddle on its way, and in r²SCAN has a barrier back of at least 0.15 eV. Its barrier is r²SCAN's highest saddle over the start, with no zero-point energy or correction for images. Where it has several, those within 0.1 eV of that one were tested too, and some lower ones, as where its prefactor is large. Its rate adds the waiting time over any of them that lengthens the wait by a quarter or more in some method. An untested one may still be the slowest. A rate is along that one way, and counts no time in any minimum but the start. A hop's end may fall further. A single hop may be undone, so these aren't the activation energies of diffusion. Climbing-image nudged elastic bands (NEBs) ran towards the likeliest neighbouring minima. A saddle was sought at each hump, and any that converged was relaxed down both sides, until saddles, or NEBs with no hump, joined the two ends, or a few rounds had run. The lowest hops found are given, with each sort of end in turn. Rates are from harmonic transition-state theory with quantum modes and no thermal expansion, times Skodje and Truhlar's tunnelling factor for a parabolic barrier. A prefactor is one saddle's rate divided by exp(−barrier/kT), so it includes the zero-point energy, which the barrier leaves out. Every method's rate has r²SCAN's prefactor, in which any other mode within 15 cm⁻¹ of zero counts as 15. The modes are the whole cell's, at the lower cutoff. Structures and charges are r²SCAN's. A metal counts as bonded to O and to H within 2.65 and 2.45 Å for In and 2.75 and 2.45 Å for Hf. A bond to O is broken or made if it passes that by 0.15 Å on both sides. Coordinates are in Å from the O, the vacant site, the H or the middle of two H.", "film's_making": "The film is modelled by 6 cubic and periodic cells of 155 atoms, with no surface and no hydrogen of their own. They're fully oxidised (In at +3, Hf at +4), so no cation dopes them, and they have no carriers. A learned potential cooled each from a melt, at 30 K/ps from 1,900 to 700 K, at no pressure. Its cations began mixed at random, and cells so small can't show whether they would separate. 5 more of this film's cells were dropped for beginning to crystallise. r²SCAN relaxed the cells to zero pressure, though a cube keeps a shear stress, mostly of 1 to 2 GPa, and aged them: it put a vacancy (neutral, and +2) or a proton at each O, or a hydride beside each metal atom, relaxed, undid that and relaxed again, and kept forms that were over 0.04 eV lower with no O–O or metal–metal bond. A wider search can still find lower ones. A sputtered or ALD film isn't made so, and its structure may differ.", "known_errors": "A random sample of defects was repeated, across some tens of amorphous oxides of In or Sn with various other cations. At the same structures, 55 r²SCAN barriers differed in VASP by 0.04 eV (root mean square; 5% of their mean). Against the RPA at the same structures, 227 barriers differed by 14% of their mean in r²SCAN, 8% in HSE06, 7% in DD-PBE0 and 18% in HISS (root mean squares). On average r²SCAN's were 7% lower, and HISS's 7% higher. The following tests are of the same methods in amorphous In–Ga–Zn oxides, and not in this film. At 34 sites r²SCAN's search was repeated with twice the effort and another seed. Of their 50 lowest barriers, 37 stayed within 0.05 eV. The rest moved by a median of 24%, and three several-fold, mostly as the defect began in another form. At the full cutoff and with opposite finite differences, 12 hops' r²SCAN prefactors moved by 0.08 of a decade (root mean square; 20%), but the harmonic approximation itself wasn't tested. Converged again in cells eight times as large, in r²SCAN at the lower cutoff, 61 barriers moved by 0.10 eV (root mean square; 12% of their mean), and most where the defect rearranges the film widely. Nine more had saddles whose filled level lay over r²SCAN's conduction edge or within 0.3 eV of it, and at least four of those ionised. Even with their electrons kept at the defect, the nine fell by 25% on average (17% in HSE06 at those structures), and two by over 75%.", "lab_check": "Nothing that this method gives for defects in this film has been checked against measurements. Against six measured amorphous oxides with Sn or Mg, HSE06's gaps were on average 31% too narrow, and HISS's and DD-PBE0's 12 and 15% off (root mean squares). What follows is of the same method in oxides of In, Ga and Zn alone. We found no measured barrier or rate that is known to be this defect's, so these values are unchecked. Models of films' anneals and transistors' drift that were built on like calculations have missed their tests against measurements.", "cell": {"atoms": "In50 Hf10 O95", "side_Å": 12.62, "film's_density_g/cm³": 7.47}, "site": "cell 3, site 75 (In4), an O that was chosen at random, apart from its cell's others", "charges": [{"charge": "+1", "start": {"vacant_O_site_in_the_perfect_film,_which_isn't_the_chosen_one": {"its_metals_(and_how_many_O_each_has)": "In at 2.16 Å (6 O), In at 2.18 Å (6 O), In at 2.19 Å (6 O), In at 2.39 Å (6 O)", "Bader_charge_e": -1.27, "electron's_potential_energy_over_the_mean_at_O_eV": 0.29}, "hydrogen_is": "H on metal", "hydrogen": [{"nearest_O_Å": 2.582, "its_metals": "In at 1.94 Å (5 O), In at 2.01 Å (5 O)", "Bader_charge_e": -0.48}]}, "search": "72 relaxations at neighbouring places, 21 NEBs and 29 saddles", "ionising": "It can give electrons to the conduction band, as it becomes a hydroxyl. In r²SCAN the lowest such way found has its top 1.04 eV over the start. That is only an upper bound, and has no rate, since the band lies well over its true edge at this k-point. That way is lower than any hop that was found at this charge, so in r²SCAN it would probably ionise first.", "hops": [{"hop": "H moves among the metals", "saddles_on_the_way": 2, "H_moves_Å": [4.07], "film's_change": {"furthest_move": "O by 1.62 Å", "move_over_0.5_Å": "2 O and 1 In", "bonds_broken": "3 In–O", "bonds_made": "2 In–O"}, "saddle": {"its_unstable_mode_moves_most": "O", "hydrogen": [{"nearest_O_Å": 2.259, "its_metals": "In at 1.94 Å (5 O), In at 2.03 Å (5 O), In at 2.21 Å (5 O)", "Bader_charge_e": -0.45}], "moving_O's_metals": "In at 2.11 Å (5 O), In at 2.16 Å (5 O), In at 2.24 Å (5 O)", "atoms_within_3.5_Å_of_the_moving_O_xyz": "O 0.00 0.00 0.00; In -0.97 -1.87 -0.19; In 0.16 1.65 -1.38; In -0.06 1.08 1.97; H -0.73 2.27 0.23; In 2.85 0.22 0.46; O 1.84 1.71 1.48; In -2.94 0.53 -0.36; O -0.21 -2.54 1.69; O -2.70 -1.32 0.94; O 2.55 -1.87 0.02; O -2.57 -1.13 -1.64; O -1.94 1.68 -2.10; O -0.25 -0.83 -3.19; O 2.58 1.75 -1.13; O -1.70 0.24 3.02", "imaginary_wavenumber_cm⁻¹": 84}, "end": {"hydrogen_is": "H on metal", "hydrogen": [{"nearest_O_Å": 2.276, "its_metals": "In at 1.86 Å (5 O), In at 1.97 Å (5 O), In at 2.42 Å (5 O)", "Bader_charge_e": -0.41}]}, "end_over_the_start_eV": {"r²SCAN": 0.9, "HSE06": 0.82, "DD-PBE0": 0.83, "HISS": 0.83, "HSE06, relaxed": 0.85}, "barrier_eV": {"r²SCAN": 1.05, "HSE06": 1.02, "DD-PBE0": 1.02, "HISS": 1.1, "HSE06, relaxed": 1.05}, "barrier's_range_across_methods": {"eV": 0.08, "percent_of_their_mean": 7}, "repeats": [{"method": "Exact exchange with RPA correlation in our DFT code, on r²SCAN's orbitals, with a screening cutoff of 200 eV and at the same k-point and structures. The program warns of so coarse a mesh, but in one InGaZnO₄ cell a 2×2×2 one moved a level and two barriers by under 0.01 eV (about 1% of a barrier).", "barrier_eV": 1.06}], "zero-point_change_eV": 0.01, "rates": {"100 °C": {"prefactor_THz": 0.27, "log10_of_the_rate_per_second": {"r²SCAN": -2.7, "HSE06": -2.4, "DD-PBE0": -2.4, "HISS": -3.4, "HSE06, relaxed": -2.7}, "range_in_decades": 1.1, "H's_rate_over_D's": 0.9}, "250 °C": {"prefactor_THz": 0.29, "log10_of_the_rate_per_second": {"r²SCAN": 1.4, "HSE06": 1.6, "DD-PBE0": 1.6, "HISS": 0.9, "HSE06, relaxed": 1.4}, "range_in_decades": 0.8, "H's_rate_over_D's": 1.0}, "400 °C": {"prefactor_THz": 0.3, "log10_of_the_rate_per_second": {"r²SCAN": 3.6, "HSE06": 3.8, "DD-PBE0": 3.8, "HISS": 3.2, "HSE06, relaxed": 3.6}, "range_in_decades": 0.6, "H's_rate_over_D's": 1.0}}}, {"hop": "from H on metal to a hydroxyl", "saddles_on_the_way": 2, "H_moves_Å": [3.64], "film's_change": {"furthest_move": "O by 2.03 Å", "move_over_0.5_Å": "3 O and 1 In", "bonds_broken": "6 In–O", "bonds_made": "3 In–O"}, "saddle": {"its_unstable_mode_moves_most": "H", "hydrogen": [{"nearest_O_Å": 1.463, "its_metals": "In at 2.00 Å (4 O)", "Bader_charge_e": -0.11}], "atoms_within_3.5_Å_of_the_moving_H_xyz": "H 0.00 0.00 0.00; O -0.07 1.08 0.99; In 1.06 -1.33 1.06; O -2.29 0.48 -0.15; In -1.93 -1.18 -1.27; In 0.06 2.62 -0.44; In 1.17 -0.31 -2.39; O -0.77 -1.57 2.14; O 2.76 -0.31 0.47; In -2.15 -0.05 1.88; O 1.41 1.78 -1.87; O -0.92 -0.08 -3.03; O 1.76 -2.20 -1.69", "imaginary_wavenumber_cm⁻¹": 1451}, "end": {"hydrogen_is": "a hydroxyl", "hydrogen": [{"nearest_O_Å": 1.044, "next_O_Å": 1.4, "between_those_O_Å": 2.45, "nearest_O's_metals": "In at 2.14 Å (5 O), In at 2.20 Å (6 O), In at 2.54 Å (5 O)", "Bader_charge_e": 0.62}], "trapped_electrons": {"of_the_highest_filled_level": "In with 5 O has 11% (and gains 0.37 e), In with 5 O has 8% (and gains 0.28 e), In with 5 O has 6% (and gains 0.18 e), In with 5 O has 5% (and gains 0.19 e)", "closest_of_those_metals": "In–In at 2.95 Å, against 3.26 in the perfect film"}}, "end_over_the_start_eV": {"r²SCAN": -0.08, "HSE06": -0.11, "DD-PBE0": -0.08, "HISS": 0.28, "HSE06, relaxed": -0.09}, "barrier_eV": {"r²SCAN": 1.69, "HSE06": 1.76, "DD-PBE0": 1.77, "HISS": 2.1, "HSE06, relaxed": 1.78}, "barrier's_range_across_methods": {"eV": 0.41, "percent_of_their_mean": 23}, "zero-point_change_eV": -0.08, "rates": {"100 °C": {"prefactor_THz": 520.0, "log10_of_the_rate_per_second": {"r²SCAN": -8.0, "HSE06": -9.0, "DD-PBE0": -9.2, "HISS": -13.6, "HSE06, relaxed": -9.4}, "range_in_decades": 5.6, "H's_rate_over_D's": 6.6}, "250 °C": {"prefactor_THz": 94.0, "log10_of_the_rate_per_second": {"r²SCAN": -2.3, "HSE06": -3.0, "DD-PBE0": -3.1, "HISS": -6.3, "HSE06, relaxed": -3.2}, "range_in_decades": 4.0, "H's_rate_over_D's": 2.4}, "400 °C": {"prefactor_THz": 57.0, "log10_of_the_rate_per_second": {"r²SCAN": 1.1, "HSE06": 0.6, "DD-PBE0": 0.5, "HISS": -2.0, "HSE06, relaxed": 0.4}, "range_in_decades": 3.1, "H's_rate_over_D's": 1.9}}}, {"hop": "from H on metal to a hydroxyl", "saddles_on_the_way": 2, "H_moves_Å": [3.72], "film's_change": {"furthest_move": "O by 2.10 Å", "move_over_0.5_Å": "3 O and 1 In", "bonds_broken": "5 In–O", "bonds_made": "3 In–O"}, "saddle": {"its_unstable_mode_moves_most": "H", "hydrogen": [{"nearest_O_Å": 1.469, "its_metals": "In at 1.95 Å (4 O), In at 2.03 Å (5 O)", "Bader_charge_e": -0.14}], "atoms_within_3.5_Å_of_the_moving_H_xyz": "H 0.00 0.00 0.00; O -0.21 0.56 -1.34; In -1.50 -0.86 0.91; In 1.93 0.13 -0.63; O -1.64 1.02 1.77; O -1.08 -2.33 -0.70; In -0.67 -1.21 -2.52; O 1.98 2.23 0.01; In 0.65 -2.92 0.59; O 2.48 -1.79 0.07; In 0.59 2.98 1.46; In -1.47 2.21 -2.10; O 1.20 -2.06 -2.39; O -1.00 3.23 -0.12; In 1.53 -0.52 3.00; O 0.57 1.54 3.02", "imaginary_wavenumber_cm⁻¹": 1367}, "end": {"hydrogen_is": "a hydroxyl", "hydrogen": [{"nearest_O_Å": 0.976, "next_O_Å": 2.14, "between_those_O_Å": 3.11, "nearest_O's_metals": "In at 2.30 Å (6 O), In at 2.31 Å (6 O), In at 2.37 Å (5 O)", "Bader_charge_e": 0.56}], "trapped_electrons": {"of_the_highest_filled_level": "In with 5 O has 9% (and gains 0.32 e), In with 5 O has 8% (and gains 0.27 e), In with 4 O has 6% (and gains 0.24 e), In with 5 O has 6% (and gains 0.22 e)", "closest_of_those_metals": "In–In at 3.01 Å, against 3.26 in the perfect film"}}, "end_over_the_start_eV": {"r²SCAN": 0.42, "HSE06": 0.44, "DD-PBE0": 0.46, "HISS": 0.89, "HSE06, relaxed": 0.46}, "barrier_eV": {"r²SCAN": 1.87, "HSE06": 1.99, "DD-PBE0": 2.0, "HISS": 2.35, "HSE06, relaxed": 2.02}, "barrier's_range_across_methods": {"eV": 0.48, "percent_of_their_mean": 24}, "zero-point_change_eV": -0.07, "rates": {"100 °C": {"prefactor_THz": 150.0, "log10_of_the_rate_per_second": {"r²SCAN": -11.1, "HSE06": -12.7, "DD-PBE0": -12.8, "HISS": -17.6, "HSE06, relaxed": -13.1}, "range_in_decades": 6.5, "H's_rate_over_D's": 4.5}, "250 °C": {"prefactor_THz": 40.0, "log10_of_the_rate_per_second": {"r²SCAN": -4.4, "HSE06": -5.5, "DD-PBE0": -5.6, "HISS": -9.1, "HSE06, relaxed": -5.9}, "range_in_decades": 4.7, "H's_rate_over_D's": 2.2}, "400 °C": {"prefactor_THz": 26.0, "log10_of_the_rate_per_second": {"r²SCAN": -0.6, "HSE06": -1.5, "DD-PBE0": -1.5, "HISS": -4.2, "HSE06, relaxed": -1.7}, "range_in_decades": 3.6, "H's_rate_over_D's": 1.8}}, "notes": ["At the end, in r²SCAN, the highest filled level lies over the conduction edge or within 0.3 eV of it, so in a larger cell the band may take its electrons."]}]}], "note_on_the_runs": "A run of rough relaxations has up to four, with the time of all and the steps of the longest.", "run_times": ["rough r²SCAN relaxations of a search, in our DFT code, 18 runs (155 atoms): 537 to 1,657 s each on 4 vCPUs (AMD EPYC, Intel Xeon).", "rough r²SCAN bands, with their saddles and descents, in our DFT code, 21 runs (155 atoms): 741 to 7,631 s each on 4 vCPUs (AMD EPYC, Intel Xeon).", "r²SCAN saddle search and single point, in our DFT code, 4 runs (155 atoms): 514 to 2,137 s each on 8 vCPUs (AMD EPYC, Intel Xeon).", "single points in HSE06, DD-PBE0, HISS, with the search for lower states, in our DFT code, 5 runs (155 atoms): 43 to 53 s each on one H100.", "HSE06 saddle search and single point, in our DFT code, 2 runs (155 atoms): 30 to 32 s each on one H100.", "r²SCAN relaxation and single point, in our DFT code, 3 runs (155 atoms): 292 to 333 s each on 8 vCPUs (AMD EPYC).", "HSE06 relaxation and single point, in our DFT code, 3 runs (155 atoms): 24 to 25 s each on one H100.", "the whole cell's rough r²SCAN force constants, by finite differences, in our DFT code, 4 runs (155 atoms): 155 to 165 s each on one H100.", "single points in HSE06, DD-PBE0, HISS, with the search for lower states, in our DFT code (155 atoms): 3,568 s on 32 vCPUs (AMD EPYC 9755).", "HSE06 saddle search and single point, in our DFT code (155 atoms): 1,199 s on 16 vCPUs (AMD EPYC).", "single point with r²SCAN, then the RPA, in our DFT code, 2 runs (155 atoms): 84 to 95 s each on one H100."]}